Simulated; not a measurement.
{"series": "Adsorption of the hydrides of Ge, As, Se and Br on fluorinated rutile SnO₂(110), with 4.7 terminal F and 4.7 bridging F per nm²", "what_changes": "the element", "about": "These values are gathered from the members' own records, and the series may have further members that aren't given here. A pair of members is compared in the methods that have both. The methods disagree on it if two put it in opposite orders, each by more than any stated margin, and it's otherwise too close to tell if one is within that margin. Signs are counted likewise. A percentage is null where the mean size is within the margin. Agreement between methods doesn't show that they're right.", "quantities": [{"quantity": "adsorption energy, in eV", "methods_and_checks": ["Plane-wave PAW DFT, with one adsorbate in a periodic slab's cell. A learned potential proposed the poses, r²SCAN+rVV10 relaxed the best, and the other functionals took its lowest structure, which they relaxed again on metals and left as it was elsewhere, so another form may be lower in them. Each value is for the lowest structure found in which the adsorbate stays whole, counted from the clean slab and the free adsorbate, and is negative for binding. A member that reacted in every start, or in effect in its lowest structure, is missing. Reactions weren't searched for and no barrier was calculated, so a member with no remark on a lower product may be only metastable too. Members can also differ in their cell, as each one's coverage shows, and unlike surfaces in their slab's thickness and in how fully they're ended."], "members": [{"member": "GeH4", "note": "0.8 per nm²; no bond to the surface; the search also met a lower product of a reaction, at -0.41 eV in r²SCAN+rVV10; that product may have a partly filled band, so its energy may depend more than usual on the coverage; its class is unchecked against measurements; its own record has a doubt", "r²SCAN+rVV10": -0.22, "rev-vdW-DF2": -0.19, "RPBE-D3": -0.19, "HSE06-D3": -0.27, "ωB97M-V": -0.23}, {"member": "AsH3", "note": "0.8 per nm²; no bond to the surface; on a denser k-mesh than usual; its class is unchecked against measurements", "r²SCAN+rVV10": -0.33, "rev-vdW-DF2": -0.36, "RPBE-D3": -0.33}, {"member": "HBr", "note": "0.8 per nm²; hydrogen-bonded; its class is unchecked against measurements", "r²SCAN+rVV10": -0.34, "rev-vdW-DF2": -0.33, "RPBE-D3": -0.3, "HSE06-D3": -0.35, "ωB97M-V": -0.3}], "agreement": {"margin": 0.05, "all methods": {"on_each_member's_sign": {"agree": 3, "disagree": 0}, "on_each_pair's_order": {"agree": 2, "disagree": 0, "too_close_to_tell": 1}}, "rev-vdW-DF2 against r²SCAN+rVV10": {"on_each_member's_sign": {"agree": 3, "disagree": 0}, "on_each_pair's_order": {"agree": 2, "disagree": 0, "too_close_to_tell": 1}, "mean_difference": 0.00333, "mean_absolute_difference_as_percent_of_the_mean_size": 7.9, "mean_absolute_difference_in_changes_between_members_as_percent_of_their_mean_size": 50.0}, "RPBE-D3 against r²SCAN+rVV10": {"on_each_member's_sign": {"agree": 3, "disagree": 0}, "on_each_pair's_order": {"agree": 2, "disagree": 0, "too_close_to_tell": 1}, "mean_difference": 0.0233, "mean_absolute_difference_as_percent_of_the_mean_size": 7.9, "mean_absolute_difference_in_changes_between_members_as_percent_of_their_mean_size": 33.3}, "HSE06-D3 against r²SCAN+rVV10": {"on_each_member's_sign": {"agree": 2, "disagree": 0}, "on_each_pair's_order": {"agree": 1, "disagree": 0}, "mean_difference": -0.03, "mean_absolute_difference_as_percent_of_the_mean_size": 10.7, "mean_absolute_difference_in_changes_between_members_as_percent_of_their_mean_size": 33.3}, "ωB97M-V against r²SCAN+rVV10": {"on_each_member's_sign": {"agree": 2, "disagree": 0}, "on_each_pair's_order": {"agree": 1, "disagree": 0}, "mean_difference": 0.015, "mean_absolute_difference_as_percent_of_the_mean_size": 8.9, "mean_absolute_difference_in_changes_between_members_as_percent_of_their_mean_size": 41.7}}}]}